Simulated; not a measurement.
{"property": "the segregation of a surface solute to a step, and its effect on the step's energy", "crystal": "fcc Ir", "terrace": "(111)", "step": "the B step (close-packed, with a triangular microfacet)", "guest": "Co", "series": ["Solutes at the B step (close-packed, with a triangular microfacet) on Ir(111), by the guest", "Co as a solute at steps, by the surface and its step"], "method": "Plane-wave PAW DFT in VASP 6.6.1, in r²SCAN+rVV10, PBEsol and RPBE, with the datasets Co and Ir (made for PBE), a cutoff of 400 eV and 0.3 eV of first-order Methfessel–Paxton smearing, from which the energies are extrapolated to none. In rVV10, b is 11.95. PBEsol relaxed the atoms, keeping their symmetry, until no force passed 0.020 eV/Å, with rough real-space projectors and 8 k-points in the whole zone. Each method's energy is a single point on that structure, stretched to the method's own bulk lattice, on 18 k-points in PBEsol and as dense a mesh in the others. The guest began with 2 μB (shared over all its dataset's valence electrons) in every run, with collinear spins, from a density without spin. The guest's moment is that within its PAW sphere. There is no spin–orbit, zero-point or thermal term. No reconstruction was tried, though some real faces and edges have one. The slab is a (332) vicinal face of 81 atoms, about 5 layers thick with its lowest 39 atoms held, whose terraces are 12.5 Å wide. It has one guest in each 8.1 Å along the steps. All sites share that cell and k-mesh, and the single points have a dipole correction.", "definitions": "The guest took the place of one Ir atom in the top layer: in the terrace's middle, in the step's edge, or in its foot, which is the lower terrace's first bare row. It was also added against the step, where the next row would begin, and in each sort of hollow in the terrace's middle. Those slabs have one more Ir atom, which is counted at the bulk metal's energy, as if it came from a kink. Deeper sites, kinks and pairs of guests weren't tried, and any of them may lie lower. The binding is the lowest energy in the terrace's middle less the lowest at the step, so a positive one means that the guest gathers at steps. The ratio of occupancies is the Boltzmann factor of that alone, for dilute guests in equilibrium. The change in the step's energy is for moving one guest from the terraces to each 8.1 Å of step. Distances are PBEsol's, with the edge and the terrace's plane taken at the unrelaxed sites, and neighbours' coordinates are along the step, across it towards the lower terrace, and up from the terrace. A change in the work function is from the clean slab's, is converged only to about 0.04 eV, and is left out where a run's density hadn't settled enough for that.", "known_errors": "This method missed our check against 30 observations of whether a guest gathers at steps, which asked it to beat always guessing steps. The sign of r²SCAN+rVV10's binding was right in 27 of the 29 that it was run on, and PBEsol's and RPBE's in 28 of 30, exactly as many as by that guess. Every wrong sign was that of a binding within about 0.06 eV of zero, and r²SCAN+rVV10's for Fe in Pt compared unlike magnetic states. The test is weak: only two of the observed guests stay on terraces, several were seen as rows and not as single atoms, and it doesn't test the binding's size. Those counts are for our usual k-mesh. On a denser one, r²SCAN+rVV10's binding of S on Cu(100) goes from just under zero to 0.02 eV, which makes that sign wrong too. The cell's size is the largest numerical error that we found. In PBEsol tests of guests on Cu, Mo and Ru, terraces about 1.5 times as wide moved the binding by 0.01 to 0.12 eV, which is 5 to 40% of those over 0.1 eV. From five to seven layers, that of Cu in Mo ranged from 0.30 to 0.35 eV. From five to eight, that of In in Cu fell from 0.13 to 0.09 eV, though on a denser k-mesh only from 0.11 to 0.10. Denser meshes moved four guests' bindings by at most 0.02 eV (17%), but that of S on a thinner slab of Cu(100) from 0.03 to 0.06 eV. For 40 guests on Cu and Ag that we chose for their sensitivity to the mesh, one 1.4 times as dense each way as our usual one moved the bindings by a median of 0.03 eV and by at most 0.05 eV, and those over 0.1 eV by 4 to 30%. On Al, a mesh 1.7 times as dense each way as our usual one moved them by up to 0.05 eV, which took that of Ag from 0.25 to 0.20 eV (20%). Relaxing in each method moved those of In and O on Cu, which have no spin, by under 0.01 eV (5%). In r²SCAN+rVV10 it lowered that of Mo in Cu, whose moment differs between methods, by 0.03 eV (19%). Randomly moved starts found no lower site in four cases.", "binding_to_the_step_eV": {"r²SCAN+rVV10": 0.43, "PBEsol": 0.34, "RPBE": 0.29}, "agreement": "The methods agree on its sign, and their range is 39% of their mean.", "energies_relative_to_that_in_the_terrace_eV": {"in the edge": {"r²SCAN+rVV10": -0.43, "PBEsol": -0.34, "RPBE": -0.29}, "in the foot": {"r²SCAN+rVV10": 0.2, "PBEsol": 0.17, "RPBE": 0.15}, "added against the step": {"r²SCAN+rVV10": -0.08, "PBEsol": 0.12, "RPBE": 0.11}, "added on the terrace": {"r²SCAN+rVV10": 0.72, "PBEsol": 0.83, "RPBE": 0.66}}, "lowest_at_the_step": {"r²SCAN+rVV10": "in the edge", "PBEsol": "in the edge", "RPBE": "in the edge"}, "check_of_the_k_mesh": "On the relaxations' mesh, which is about 1.5 times as coarse each way, PBEsol's binding changes by +8 meV (2%), and its energies relative to the terrace by up to 14 meV. The values' own mesh usually errs by much less.", "log10_of_the_ratio_of_the_best_step_site's_occupancy_to_the_best_terrace_site's": {"25 °C": {"r²SCAN+rVV10": 7.2, "PBEsol": 5.8, "RPBE": 4.9}, "200 °C": {"r²SCAN+rVV10": 4.6, "PBEsol": 3.6, "RPBE": 3.1}, "400 °C": {"r²SCAN+rVV10": 3.2, "PBEsol": 2.5, "RPBE": 2.2}}, "change_in_the_step's_energy_at_this_coverage_meV_per_ang": {"r²SCAN+rVV10": -52, "PBEsol": -42, "RPBE": -35}, "clean_step_energy_from_thicker_slabs_meV_per_ang": {"r²SCAN+rVV10": 237, "PBEsol": 239, "RPBE": 188}, "second_start_of_the_spin": "Where the guest kept a moment in r²SCAN+rVV10, that method began again from PBEsol's magnetic state, and the lower end counts. The two ends agreed within 0.01 eV.", "sites": [{"site": 1, "place": "in the terrace", "nearest_atoms": "3 Ir beneath the surface at 2.60 Å and 6 Ir of the terrace at 2.65 to 2.72 Å", "above_the_terrace's_plane_ang": -0.14, "energy_relative_to_that_in_the_terrace_eV": {"r²SCAN+rVV10": 0.0, "PBEsol": 0.0, "RPBE": 0.0}, "moment_muB": {"r²SCAN+rVV10": 2.0, "PBEsol": 1.5, "RPBE": 1.7}, "neighbours_from_the_guest_ang": ["Ir 0.00 -1.54 -2.09", "Ir 1.34 0.79 -2.08", "Ir -1.34 0.79 -2.08", "Ir 1.35 -2.29 0.07", "Ir -1.35 -2.29 0.07", "Ir 1.35 2.34 0.06", "Ir -1.35 2.34 0.06", "Ir 2.71 0.01 0.06", "Ir -2.71 0.01 0.06"]}, {"site": 2, "place": "in the edge", "nearest_atoms": "1 Ir beneath the surface at 2.48 Å, 2 Ir of the foot at 2.57 Å, 2 Ir of the terrace at 2.58 Å and 2 Ir of the edge at 2.73 Å", "beyond_the_edge_ang": -0.19, "above_the_edge_ang": -0.19, "energy_relative_to_that_in_the_terrace_eV": {"r²SCAN+rVV10": -0.43, "PBEsol": -0.34, "RPBE": -0.29}, "moment_muB": {"r²SCAN+rVV10": 2.1, "PBEsol": 1.7, "RPBE": 1.8}, "neighbours_from_the_guest_ang": ["Ir 0.00 -1.39 -2.05", "Ir -1.34 1.01 -1.95", "Ir 1.34 1.01 -1.95", "Ir -1.34 -2.20 0.10", "Ir 1.34 -2.20 0.10", "Ir 2.73 0.02 0.07", "Ir -2.73 0.02 0.07"]}, {"site": 3, "place": "in the foot", "nearest_atoms": "2 Ir of the edge at 2.61 Å, 5 Ir beneath the surface at 2.67 to 2.76 Å, 2 Ir of the terrace at 2.67 Å and 2 Ir of the foot at 2.71 Å", "beyond_the_edge_ang": 0.82, "above_the_edge_ang": -2.21, "energy_relative_to_that_in_the_terrace_eV": {"r²SCAN+rVV10": 0.2, "PBEsol": 0.17, "RPBE": 0.15}, "moment_muB": {"r²SCAN+rVV10": 2.0, "PBEsol": 1.3, "RPBE": 1.6}, "neighbours_from_the_guest_ang": ["Ir 1.32 -0.95 2.04", "Ir -1.32 -0.95 2.04", "Ir 1.34 2.31 -0.07", "Ir -1.34 2.31 -0.07", "Ir 1.35 0.70 -2.20", "Ir -1.35 0.70 -2.20", "Ir 2.71 0.02 0.05", "Ir -2.71 0.02 0.05", "Ir 0.00 -1.61 -2.20", "Ir 1.35 -2.41 -0.05", "Ir -1.35 -2.41 -0.05"]}, {"site": 4, "place": "added against the step", "nearest_atoms": "1 Ir of the foot at 2.41 Å, 2 Ir of the edge at 2.57 Å and 2 Ir of the terrace at 2.59 Å", "beyond_the_edge_ang": 2.11, "above_the_edge_ang": -0.25, "energy_relative_to_that_in_the_terrace_eV": {"r²SCAN+rVV10": -0.08, "PBEsol": 0.12, "RPBE": 0.11}, "change_in_the_work_function_eV": {"PBEsol": -0.13}, "moment_muB": {"r²SCAN+rVV10": 2.2, "PBEsol": 1.8, "RPBE": 2.0}, "neighbours_from_the_guest_ang": ["Ir 0.00 -1.34 -2.00", "Ir -1.35 -2.19 0.13", "Ir 1.35 -2.19 0.13", "Ir -1.35 1.03 -1.96", "Ir 1.35 1.03 -1.96"]}, {"site": 5, "place": "added on the terrace, in an hcp hollow", "nearest_atoms": "3 Ir of the terrace at 2.35 to 2.36 Å", "above_the_terrace's_plane_ang": 1.64, "energy_relative_to_that_in_the_terrace_eV": {"r²SCAN+rVV10": 0.72, "PBEsol": 0.83, "RPBE": 0.66}, "change_in_the_work_function_eV": {"PBEsol": -0.47}, "moment_muB": {"r²SCAN+rVV10": 2.2, "PBEsol": 1.8, "RPBE": 1.9}, "neighbours_from_the_guest_ang": ["Ir -1.44 -0.82 -1.67", "Ir 1.44 -0.82 -1.67", "Ir 0.00 1.66 -1.67"]}, {"site": 6, "place": "added on the terrace, in an fcc hollow", "nearest_atoms": "3 Ir of the terrace at 2.36 Å", "above_the_terrace's_plane_ang": 1.69, "energy_above_this_place's_lowest_in_the_relaxations_eV": {"PBEsol": 0.1}, "moment_muB": {"PBEsol": 1.8}}], "clean_slab_in_PBEsol": {"work_function_eV": 5.41, "atom_of_the_terrace": {"neighbours_within_3.3_ang": 9, "filled_d_states'_centre_relative_to_the_Fermi_level_eV": -3.15}, "atom_of_the_foot": {"neighbours_within_3.3_ang": 11, "filled_d_states'_centre_relative_to_the_Fermi_level_eV": -3.54}, "atom_of_the_edge": {"neighbours_within_3.3_ang": 7, "filled_d_states'_centre_relative_to_the_Fermi_level_eV": -2.91}}, "bulk_lattices_ang": {"r²SCAN+rVV10": {"a": 3.848}, "PBEsol": {"a": 3.835}, "RPBE": {"a": 3.888}}, "doubts": ["Some of these results are doubtful; see the notes after them."], "notes_on_the_results": {"doubts": ["The single points leave forces of up to 0.40 eV/Å in r²SCAN+rVV10, so relaxing further in that method would change the energy more than usual."]}, "run_times": ["r²SCAN+rVV10 fit of a bulk lattice, in VASP (1 atoms): 113 s on 16 vCPUs (AMD EPYC).", "PBEsol fit of a bulk lattice, in VASP (1 atoms): 34 s on 16 vCPUs (AMD EPYC).", "RPBE fit of a bulk lattice, in VASP (1 atoms): 33 s on 16 vCPUs (AMD EPYC).", "PBEsol relaxation of a slab, in VASP (27 atoms): 611 s on 16 vCPUs (AMD EPYC).", "PBEsol relaxation of a slab, in VASP, 6 runs (81 to 82 atoms): 1,329 to 5,035 s each on 32 vCPUs (AMD EPYC, Intel Xeon).", "PBEsol single point of a slab, in VASP, 7 runs (81 to 82 atoms): 1,035 to 2,484 s each on 32 vCPUs (AMD EPYC).", "r²SCAN+rVV10 single point of a slab, in VASP, 10 runs (81 to 82 atoms): 3,494 to 6,327 s each on 32 vCPUs (AMD EPYC, Intel Xeon).", "RPBE single point of a slab, in VASP, 5 runs (81 to 82 atoms): 1,624 to 3,519 s each on 32 vCPUs (AMD EPYC, Intel Xeon)."]}